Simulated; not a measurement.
{"material": "I-42d ZnSiAs₂(110) on Pnnm InS(100)", "family": "junctions of semiconductors and insulators", "design": {"substrate": "InS", "film": "ZnSiAs2", "fit": 1}, "method": "One abrupt interface between two stoichiometric slabs in vacuum, at 0 K, with the film strained to the substrate. Indices are on the axes of each space group's standard setting. Each crystal was relaxed beforehand in r²SCAN+rVV10 in VASP. The learned potential PET-MAD ranked its faces and endings, and with D3 chose the arrangement, and but for magnetic metals and some other magnets set the film's thinning and inner displacements and each slab's far face, which DFT holds as they are. r²SCAN+rVV10 in our DFT code (PAW, 480 eV, dipole correction) relaxed up to 6 Å on each side of the interface, and the same atoms of each slab alone, for up to three pairs of endings. The values are those of the pair with the highest work of separation less the cost of its two cuts, which is the potential's less what the bare slabs gain in DFT. Band edges are those of the unstrained bulk crystals in HSE06, plus any spin–orbit shift from r²SCAN in VASP, lined up by the atoms' potentials in each slab's middle, and followed to the interface along any field there.", "check_against_measurements": {"summary": "The valence offsets were compared with published measurements on 103 pairs, whatever face was measured, and the conduction offsets on 40, many of them derived from measured gaps. They were 0.91 and 0.93 eV off (root mean square). Half of the valence offsets were within 0.38 eV, but 19 missed by over 1 eV, and the worst by 3.9 eV. Sorted afterwards, those with a face that is said to be made neutral by a partly filled plane, or with a warning of a field, did no better than predicting no change, and those with a gap of over 6 eV were about 1.2 eV off. The work and the dipole are unchecked. About a fifth of the library was added after this comparison: most of its magnets, ordered alloys and semimetals, every crystal of over 24 atoms, and those with Pr, Nd or a noble gas.", "properties": {"valence offset": {"bar": "missed, with a mean error in a change of 0.92 eV, against a bar of 0.35 and 1.76 for predicting no change", "least_change_taken_as_resolved": "0.95 eV"}, "conduction offset": {"bar": "missed, with a mean error in a change of 0.70 eV, against a bar of 0.35 and 1.42 for predicting no change", "least_change_taken_as_resolved": "0.95 eV"}}}, "known_limit": "Our DFT code often warns that a k-mesh, which is shifted off Γ, lacks the crystal's symmetry. For 107 bulk crystals with that warning, the HSE06 gaps were within 0.1 eV of VASP's. Its effect on the slabs is untested.", "warnings": ["Nothing tests how far the two crystals would react in time, or whether this interface could be grown. Other faces, endings or oxygen contents can give very different values."], "caution": "Some of these results are doubtful; see the notes after them.", "substrate": {"formula": "InS", "space_group": "Pnnm", "lattice_lengths_A": [4.488, 10.7, 3.954], "face": "(100)", "cells_in_the_ending": 1, "outer_planes_before_relaxing": "S, In at 1.6 Å, S at 2.2 Å, In at 2.7 Å (the cut goes through a plane of S₂, and leaves it partly filled, with S)", "on_the_relaxed_bare_face": "each element's outermost atom lies at a depth of 0.0 Å for S and 1.3 Å for In", "hse06_gap_eV": 1.89, "r2scan_rvv10_gap_without_spin_orbit_coupling_eV": 1.48, "spin_orbit_coupling_included": true, "bare_ionisation_energy_eV": 7.3, "bare_electron_affinity_eV": 5.41}, "film": {"formula": "ZnSiAs2", "space_group": "I-42d", "lattice_lengths_A": [5.592, 5.592, 10.902], "face": "(110)", "cells_in_the_ending": 1, "outer_planes_before_relaxing": "ZnSiAs₂, ZnSiAs₂ at 2.0 Å", "on_the_relaxed_bare_face": "each element's outermost atom lies at a depth of 0.0 Å for As, 0.8 Å for Zn and 0.9 Å for Si", "note": "The lattice lengths are the unstrained crystal's, and the bare levels the strained film's.", "hse06_gap_eV": 1.69, "r2scan_rvv10_gap_without_spin_orbit_coupling_eV": 1.37, "spin_orbit_coupling_included": true, "bare_ionisation_energy_eV": 5.34, "bare_electron_affinity_eV": 3.65}, "fit": "2 cells of ZnSiAs₂(110) on 2 of InS(100), with [1-10] along [001], in 84.6 Å² and 176 atoms; the film is strained by +0.0% and −1.8% in the plane and +0.8% along its normal", "values": {"valence_offset_eV": 1.7, "conduction_offset_eV": 1.51, "work_of_separation_J_per_m2": 0.61, "shortest_distance_across_A": 2.16, "interface_dipole_eV": -0.26, "alignment": "staggered (type II), with the lower conduction edge in InS and the higher valence edge in ZnSiAs₂"}, "standard_errors": {"valence_offset_eV": 0.2, "conduction_offset_eV": 0.2, "interface_dipole_eV": 0.2}, "definitions": {"valence_offset_eV": "The film's valence edge less the substrate's.", "conduction_offset_eV": "The film's conduction edge less the substrate's.", "work_of_separation_J_per_m2": "The energy to part the interface into two relaxed slabs, with the film still strained.", "shortest_distance_across_A": "The shortest distance between an atom of the substrate and one of the film.", "interface_dipole_eV": "How far joining raises the film's levels against the substrate's, from where a common vacuum level puts them.", "standard_errors": "Rough allowances for tied endings, a field in a slab, charge in r²SCAN's bands or a semimetal's gap on the k-mesh. They aren't statistical, and leave out the method's own error."}, "search": ["the learned potential PET-MAD, with D3's dispersion, relaxed 32 placings, and has a work of separation of 0.67 J/m² for this one", "InS ends, before relaxing and in one cell of its face, in S, In at 1.6 Å, S at 2.2 Å, In at 2.7 Å (the cut goes through a plane of S₂, and leaves it partly filled, with S)", "ZnSiAs₂ ends, before relaxing and in one cell of its face, in ZnSiAs₂, ZnSiAs₂ at 2.0 Å"], "other_endings": [], "bonding": "shortest distance across 2.16 Å (Si–S, the film's atom first); contacts within 1.17 times their covalent radii and 0.7 Å of both atoms' shortest: Si–S 1.2 per nm² at 2.16 Å, Zn–S 1.2 per nm² at 2.32 Å, As–In 2.4 per nm² at 2.71–2.82 Å", "structure": {"cell_A": [[7.909, 0.0, 0.0], [0.0, 10.7, 0.0], [0.0, 0.0, 61.44]], "symbols": "S In S In In S S In In S S In In S S In In S S In In S S In In S S In In S S In In S S In In S In S S In S In In S S In In S S In In S S In In S S In In S S In In S S In In S S In In S S In In S In S As Zn Si As As Zn Si As As Zn Si As As Zn Si As As Zn Si As As Zn Si As As Zn Si As As Zn Si As As Zn Si As As Zn Si As As Zn Si As As Zn Si As As Zn Si As As Zn Si As As Zn Si As As Zn Si As As Zn Si As As Zn Si As As Zn Si As As Zn Si As As Zn Si As As Zn Si As As Zn Si As As Zn Si As", "substrate_atoms": 80, "positions_from_the_learned_potential_A": [[0.0, 6.6, 6.5], [1.98, 6.92, 7.84], [1.98, 9.19, 8.99], [1.97, 4.71, 9.7], [0.0, 9.35, 10.54], [7.9, 3.4, 10.71], [0.01, 6.92, 11.36], [7.91, 1.15, 11.84], [1.98, 6.64, 12.98], [1.98, 1.64, 13.4], [1.98, 9.06, 13.57], [1.98, 4.07, 14.05], [0.0, 9.42, 15.17], [0.0, 3.71, 15.65], [0.0, 6.99, 15.82], [0.0, 1.28, 16.29], [1.98, 6.62, 17.42], [1.98, 1.64, 17.89], [1.98, 9.06, 18.06], [1.98, 4.07, 18.54], [0.0, 9.42, 19.66], [0.0, 3.71, 20.14], [0.0, 6.99, 20.31], [0.0, 1.28, 20.78], [1.98, 6.62, 21.9], [1.98, 1.64, 22.38], [1.98, 9.06, 22.55], [1.98, 4.07, 23.02], [0.0, 9.42, 24.15], [7.91, 3.74, 24.63], [7.9, 7.28, 25.41], [7.9, 1.28, 25.19], [1.99, 6.52, 26.75], [1.97, 1.39, 26.79], [1.99, 7.58, 29.1], [1.96, 3.85, 27.4], [0.07, 9.08, 29.76], [0.04, 3.64, 28.99], [7.88, 1.16, 29.51], [2.0, 1.6, 31.12], [3.96, 6.6, 6.5], [5.94, 6.92, 7.84], [5.94, 9.19, 8.99], [5.93, 4.71, 9.7], [3.96, 9.35, 10.54], [3.95, 3.4, 10.71], [3.96, 6.92, 11.36], [3.95, 1.15, 11.84], [5.94, 6.64, 12.98], [5.93, 1.64, 13.4], [5.93, 9.06, 13.57], [5.93, 4.07, 14.05], [3.95, 9.42, 15.17], [3.95, 3.71, 15.65], [3.95, 6.99, 15.82], [3.95, 1.28, 16.29], [5.93, 6.62, 17.42], [5.93, 1.64, 17.89], [5.93, 9.06, 18.06], [5.93, 4.07, 18.54], [3.95, 9.42, 19.66], [3.95, 3.71, 20.14], [3.95, 6.99, 20.31], [3.95, 1.28, 20.78], [5.93, 6.62, 21.9], [5.93, 1.64, 22.38], [5.93, 9.06, 22.55], [5.93, 4.07, 23.02], [3.95, 9.42, 24.15], [3.96, 3.74, 24.63], [3.99, 7.27, 25.4], [3.96, 1.28, 25.2], [5.95, 6.55, 26.84], [5.94, 1.42, 26.82], [5.95, 7.66, 29.17], [5.93, 3.87, 27.5], [3.92, 9.05, 29.77], [3.91, 3.6, 28.95], [4.01, 1.13, 29.54], [5.94, 1.67, 31.0], [2.05, 1.38, 54.94], [4.03, 7.85, 54.12], [7.8, 7.78, 54.1], [1.89, 6.68, 54.63], [0.03, 9.56, 52.6], [2.03, 0.31, 52.67], [2.02, 5.52, 52.58], [4.01, 9.58, 52.46], [2.05, 6.86, 50.6], [0.04, 8.22, 50.53], [3.96, 8.23, 50.54], [1.95, 1.54, 50.52], [3.93, 9.57, 48.61], [2.0, 5.56, 48.56], [2.0, 0.21, 48.57], [0.07, 9.56, 48.51], [2.05, 1.53, 46.62], [3.98, 8.23, 46.57], [0.02, 8.23, 46.57], [1.95, 6.9, 46.52], [7.88, 9.57, 44.63], [2.0, 0.21, 44.57], [2.0, 5.56, 44.58], [4.02, 9.56, 44.52], [2.05, 6.88, 42.63], [0.02, 8.23, 42.58], [3.97, 8.23, 42.58], [1.95, 1.55, 42.53], [3.93, 9.57, 40.64], [2.0, 5.56, 40.59], [2.0, 0.21, 40.59], [0.07, 9.56, 40.54], [2.05, 1.53, 38.65], [3.98, 8.23, 38.6], [0.02, 8.23, 38.6], [1.95, 6.9, 38.54], [7.88, 9.58, 36.64], [2.0, 0.2, 36.62], [2.0, 5.53, 36.64], [4.02, 9.55, 36.53], [2.02, 6.9, 34.73], [0.02, 8.24, 34.58], [3.96, 8.2, 34.57], [2.0, 1.53, 34.6], [3.93, 9.51, 32.57], [6.04, 0.11, 32.67], [1.92, 0.13, 32.69], [0.1, 9.39, 32.46], [6.0, 6.73, 54.94], [0.08, 2.5, 54.12], [3.85, 2.43, 54.1], [5.85, 1.33, 54.63], [3.98, 4.21, 52.6], [5.99, 5.66, 52.67], [5.98, 0.17, 52.58], [0.05, 4.23, 52.46], [6.0, 1.51, 50.6], [3.99, 2.87, 50.53], [0.0, 2.88, 50.54], [5.9, 6.89, 50.52], [7.88, 4.22, 48.61], [5.95, 0.21, 48.56], [5.95, 5.56, 48.57], [4.02, 4.21, 48.51], [6.0, 6.88, 46.62], [0.02, 2.88, 46.57], [3.97, 2.88, 46.57], [5.9, 1.55, 46.52], [3.93, 4.22, 44.63], [5.95, 5.56, 44.57], [5.95, 0.21, 44.58], [0.07, 4.21, 44.52], [6.0, 1.53, 42.63], [3.98, 2.88, 42.58], [0.02, 2.88, 42.58], [5.9, 6.9, 42.53], [7.88, 4.22, 40.64], [5.95, 0.21, 40.59], [5.95, 5.56, 40.59], [4.02, 4.21, 40.54], [6.0, 6.88, 38.65], [0.02, 2.88, 38.6], [3.97, 2.88, 38.6], [5.9, 1.55, 38.54], [3.93, 4.19, 36.64], [5.96, 5.54, 36.64], [5.94, 0.22, 36.6], [0.07, 4.19, 36.56], [6.01, 1.52, 34.67], [4.01, 2.95, 34.49], [0.05, 2.86, 34.58], [5.91, 6.9, 34.59], [7.82, 4.08, 32.56], [2.02, 5.23, 33.04], [5.8, 5.13, 33.11], [3.99, 4.13, 32.28]], "relaxed_positions_A": [[0.0, 6.6, 6.5], [1.98, 6.92, 7.84], [1.98, 9.19, 8.99], [1.97, 4.71, 9.7], [0.0, 9.35, 10.54], [7.9, 3.4, 10.71], [0.01, 6.92, 11.36], [7.91, 1.15, 11.84], [1.98, 6.64, 12.98], [1.98, 1.64, 13.4], [1.98, 9.06, 13.57], [1.98, 4.07, 14.05], [0.0, 9.42, 15.17], [0.0, 3.71, 15.65], [0.0, 6.99, 15.82], [0.0, 1.28, 16.29], [1.98, 6.62, 17.42], [1.98, 1.64, 17.89], [1.98, 9.06, 18.06], [1.98, 4.07, 18.54], [0.0, 9.42, 19.66], [0.0, 3.71, 20.14], [0.0, 6.99, 20.31], [0.0, 1.28, 20.78], [1.98, 6.62, 21.9], [1.98, 1.64, 22.38], [1.98, 9.06, 22.55], [1.98, 4.07, 23.02], [0.0, 9.42, 24.15], [7.91, 3.73, 24.6], [7.9, 7.26, 25.37], [7.9, 1.27, 25.21], [1.99, 6.56, 26.77], [1.97, 1.41, 26.76], [1.99, 7.54, 29.12], [1.97, 3.88, 27.42], [0.07, 9.07, 29.77], [0.05, 3.62, 28.99], [7.88, 1.13, 29.58], [1.99, 1.64, 31.14], [3.96, 6.6, 6.5], [5.94, 6.92, 7.84], [5.94, 9.19, 8.99], [5.93, 4.71, 9.7], [3.96, 9.35, 10.54], [3.95, 3.4, 10.71], [3.96, 6.92, 11.36], [3.95, 1.15, 11.84], [5.94, 6.64, 12.98], [5.93, 1.64, 13.4], [5.93, 9.06, 13.57], [5.93, 4.07, 14.05], [3.95, 9.42, 15.17], [3.95, 3.71, 15.65], [3.95, 6.99, 15.82], [3.95, 1.28, 16.29], [5.93, 6.62, 17.42], [5.93, 1.64, 17.89], [5.93, 9.06, 18.06], [5.93, 4.07, 18.54], [3.95, 9.42, 19.66], [3.95, 3.71, 20.14], [3.95, 6.99, 20.31], [3.95, 1.28, 20.78], [5.93, 6.62, 21.9], [5.93, 1.64, 22.38], [5.93, 9.06, 22.55], [5.93, 4.07, 23.02], [3.95, 9.42, 24.15], [3.96, 3.73, 24.6], [3.98, 7.26, 25.36], [3.96, 1.27, 25.21], [5.94, 6.57, 26.86], [5.94, 1.44, 26.79], [5.95, 7.64, 29.18], [5.94, 3.89, 27.56], [3.91, 9.03, 29.81], [3.9, 3.57, 28.95], [4.01, 1.11, 29.62], [5.95, 1.72, 31.02], [2.05, 1.4, 54.97], [4.03, 7.87, 54.15], [7.8, 7.8, 54.13], [1.89, 6.7, 54.66], [0.03, 9.58, 52.63], [2.03, 0.32, 52.7], [2.02, 5.54, 52.61], [4.01, 9.6, 52.49], [2.04, 6.87, 50.63], [0.04, 8.24, 50.56], [3.96, 8.24, 50.57], [1.95, 1.56, 50.55], [3.92, 9.59, 48.64], [2.0, 5.58, 48.59], [1.99, 0.23, 48.6], [0.07, 9.58, 48.54], [2.04, 1.55, 46.65], [3.97, 8.25, 46.6], [0.02, 8.25, 46.6], [1.95, 6.91, 46.55], [7.88, 9.59, 44.66], [2.0, 0.23, 44.6], [1.99, 5.58, 44.61], [4.02, 9.58, 44.55], [2.04, 6.9, 42.66], [0.02, 8.25, 42.61], [3.97, 8.25, 42.61], [1.95, 1.56, 42.56], [3.92, 9.59, 40.67], [2.0, 5.58, 40.61], [1.99, 0.23, 40.62], [0.07, 9.58, 40.57], [2.04, 1.55, 38.68], [3.97, 8.25, 38.63], [0.02, 8.25, 38.63], [1.95, 6.91, 38.57], [7.87, 9.59, 36.67], [2.0, 0.22, 36.65], [1.99, 5.56, 36.66], [4.02, 9.57, 36.54], [2.01, 6.91, 34.74], [0.02, 8.26, 34.62], [3.96, 8.21, 34.6], [2.0, 1.53, 34.61], [3.92, 9.51, 32.58], [6.05, 0.12, 32.69], [1.92, 0.14, 32.7], [0.1, 9.39, 32.46], [6.0, 6.75, 54.97], [0.07, 2.52, 54.15], [3.84, 2.45, 54.13], [5.85, 1.35, 54.66], [3.98, 4.23, 52.63], [5.99, 5.67, 52.7], [5.97, 0.19, 52.61], [0.05, 4.25, 52.49], [6.0, 1.52, 50.63], [3.99, 2.89, 50.56], [0.0, 2.89, 50.57], [5.9, 6.91, 50.55], [7.88, 4.24, 48.64], [5.95, 0.23, 48.59], [5.95, 5.58, 48.6], [4.02, 4.23, 48.54], [6.0, 6.9, 46.65], [0.02, 2.9, 46.6], [3.97, 2.9, 46.6], [5.9, 1.56, 46.55], [3.92, 4.24, 44.66], [5.95, 5.58, 44.6], [5.95, 0.23, 44.61], [0.07, 4.23, 44.55], [6.0, 1.55, 42.66], [3.97, 2.9, 42.61], [0.02, 2.9, 42.61], [5.9, 6.91, 42.56], [7.88, 4.24, 40.67], [5.95, 0.23, 40.61], [5.95, 5.58, 40.62], [4.02, 4.23, 40.57], [6.0, 6.9, 38.68], [0.02, 2.9, 38.63], [3.97, 2.9, 38.63], [5.9, 1.56, 38.57], [3.92, 4.2, 36.66], [5.96, 5.54, 36.67], [5.94, 0.24, 36.63], [0.08, 4.2, 36.57], [6.0, 1.54, 34.69], [4.01, 2.96, 34.5], [0.04, 2.88, 34.6], [5.91, 6.92, 34.62], [7.8, 4.1, 32.59], [2.01, 5.21, 33.07], [5.78, 5.15, 33.16], [3.99, 4.14, 32.28]], "largest_force_eV_per_A": 0.011}, "notes_on_the_results": {"warnings": ["InS's bare levels, and so the dipole, are those of its partly filled plane, and may be far from a real surface's. So may the line-up, where the crystals hardly bond.", "In r²SCAN's narrower gaps the two crystals' bands overlap, so charge that passes between them may make the offsets too small.", "The joined cell has rearranged, moving an atom of S in InS by 2.6 Å, and another search could end elsewhere."]}, "run_times": ["structure search with the learned potential PET-MAD and D3 (176 atoms): 324 s on 16 vCPUs (AMD EPYC).", "r²SCAN+rVV10 potentials and edges of a bulk crystal in our DFT code, 2 runs (8 atoms): 8 to 10 s each on 16 vCPUs (AMD EPYC, Intel Xeon).", "HSE06 band edges of a bulk crystal in our DFT code, 2 runs (8 atoms): 8 to 18 s each on 16 vCPUs (AMD EPYC, Intel Xeon).", "r²SCAN+rVV10 relaxation of a slab in our DFT code, 3 runs (80 to 176 atoms): 89 to 949 s each on 16 vCPUs (AMD EPYC, Intel Xeon).", "r²SCAN+rVV10 single point of a slab in our DFT code, 3 runs (80 to 176 atoms): 47 to 307 s each on 16 vCPUs (AMD EPYC, Intel Xeon)."]}